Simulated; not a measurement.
{"material": "Fm-3m NaI(110) on R-3c LaAlO₃(10-14)", "family": "junctions of semiconductors and insulators", "design": {"substrate": "LaAlO3", "film": "NaI", "fit": 1}, "method": "One abrupt interface between two stoichiometric slabs in vacuum, at 0 K, with the film strained to the substrate. Indices are on the axes of each space group's standard setting. Each crystal was relaxed beforehand in r²SCAN+rVV10 in VASP. The learned potential PET-MAD ranked its faces and endings, and with D3 chose the arrangement, and but for magnetic metals and some other magnets set the film's thinning and inner displacements and each slab's far face, which DFT holds as they are. r²SCAN+rVV10 in our DFT code (PAW, 480 eV, dipole correction) relaxed up to 6 Å on each side of the interface, and the same atoms of each slab alone, for up to three pairs of endings. The values are those of the pair with the highest work of separation less the cost of its two cuts, which is the potential's less what the bare slabs gain in DFT. Band edges are those of the unstrained bulk crystals in HSE06, plus any spin–orbit shift from r²SCAN in VASP, lined up by the atoms' potentials in each slab's middle, and followed to the interface along any field there.", "check_against_measurements": {"summary": "The valence offsets were compared with published measurements on 103 pairs, whatever face was measured, and the conduction offsets on 40, many of them derived from measured gaps. They were 0.91 and 0.93 eV off (root mean square). Half of the valence offsets were within 0.38 eV, but 19 missed by over 1 eV, and the worst by 3.9 eV. Sorted afterwards, those with a face that is said to be made neutral by a partly filled plane, or with a warning of a field, did no better than predicting no change, and those with a gap of over 6 eV were about 1.2 eV off. The work and the dipole are unchecked. About a fifth of the library was added after this comparison: most of its magnets, ordered alloys and semimetals, every crystal of over 24 atoms, and those with Pr, Nd or a noble gas.", "properties": {"valence offset": {"bar": "missed, with a mean error in a change of 0.92 eV, against a bar of 0.35 and 1.76 for predicting no change", "least_change_taken_as_resolved": "0.95 eV"}, "conduction offset": {"bar": "missed, with a mean error in a change of 0.70 eV, against a bar of 0.35 and 1.42 for predicting no change", "least_change_taken_as_resolved": "0.95 eV"}}}, "known_limit": "Our DFT code often warns that a k-mesh, which is shifted off Γ, lacks the crystal's symmetry. For 107 bulk crystals with that warning, the HSE06 gaps were within 0.1 eV of VASP's. Its effect on the slabs is untested.", "warnings": ["Nothing tests how far the two crystals would react in time, or whether this interface could be grown. Other faces, endings or oxygen contents can give very different values."], "caution": "Some of these results are doubtful; see the notes after them.", "substrate": {"formula": "LaAlO3", "space_group": "R-3c", "lattice_lengths_A": [5.35, 5.35, 13.066], "face": "(10-14)", "cells_in_the_ending": 1, "outer_planes_before_relaxing": "O₂, La₂Al₂O₂ at 1.3 Å, O₄ at 2.6 Å (the cut goes through a plane of O₄, and leaves it partly filled, with O₂)", "on_the_relaxed_bare_face": "each element's outermost atom lies at a depth of 0.0 Å for O, 0.9 Å for La and 1.1 Å for Al", "hse06_gap_eV": 5.24, "r2scan_rvv10_gap_without_spin_orbit_coupling_eV": 4.34, "spin_orbit_coupling_included": true, "bare_ionisation_energy_eV": 7.55, "bare_electron_affinity_eV": 2.3}, "film": {"formula": "NaI", "space_group": "Fm-3m", "lattice_lengths_A": [6.381, 6.381, 6.381], "face": "(110)", "cells_in_the_ending": 1, "outer_planes_before_relaxing": "NaI, NaI at 2.3 Å", "on_the_relaxed_bare_face": "each element's outermost atom lies at a depth of 0.0 Å for I and 0.3 Å for Na", "note": "The lattice lengths are the unstrained crystal's, and the bare levels the strained film's.", "hse06_gap_eV": 4.47, "r2scan_rvv10_gap_without_spin_orbit_coupling_eV": 4.49, "spin_orbit_coupling_included": true, "bare_ionisation_energy_eV": 6.18, "bare_electron_affinity_eV": 1.72}, "fit": "3 cells of NaI(110) on 2 of LaAlO₃(10-14), with [1-1-2] along [20-2-1], in 80.9 Å² and 188 atoms; the film is strained by −3.2% and −3.3% in the plane and +2.6% along its normal", "values": {"valence_offset_eV": 1.03, "conduction_offset_eV": 0.25, "work_of_separation_J_per_m2": 0.54, "shortest_distance_across_A": 2.21, "interface_dipole_eV": -0.33, "alignment": "staggered (type II), with the lower conduction edge in LaAlO₃ and the higher valence edge in NaI"}, "standard_errors": {}, "definitions": {"valence_offset_eV": "The film's valence edge less the substrate's.", "conduction_offset_eV": "The film's conduction edge less the substrate's.", "work_of_separation_J_per_m2": "The energy to part the interface into two relaxed slabs, with the film still strained.", "shortest_distance_across_A": "The shortest distance between an atom of the substrate and one of the film.", "interface_dipole_eV": "How far joining raises the film's levels against the substrate's, from where a common vacuum level puts them."}, "search": ["the learned potential PET-MAD, with D3's dispersion, relaxed 32 placings of 3 pairs of endings, and has a work of separation of 0.60 J/m² for this one", "LaAlO₃ ends, before relaxing and in one cell of its face, in O₂, La₂Al₂O₂ at 1.3 Å, O₄ at 2.6 Å (the cut goes through a plane of O₄, and leaves it partly filled, with O₂)", "NaI ends, before relaxing and in one cell of its face, in NaI, NaI at 2.3 Å"], "other_endings": ["in the same DFT with LaAlO₃ ending in O₂, La₂Al₂O₂ at 1.4 Å, O₄ at 2.7 Å (the cut goes through a plane of O₄, and leaves it partly filled, with O₂), which ranks 0.11 J/m² behind: valence offset +1.07 eV, conduction offset +0.30 eV, dipole −0.40 eV and work of separation 0.54 J/m², with a bare ionisation energy of 7.66 eV for LaAlO₃ and Na–O nearest across (its joined cell's furthest atom, of Na, moved 1.76 Å; less sure, for a rearranged joined cell)", "in the same DFT with LaAlO₃ ending in O₂, La₂Al₂O₂ at 1.4 Å, O₄ at 2.7 Å (the cut goes through a plane of O₄, and leaves it partly filled, with O₂), which ranks 0.23 J/m² behind: valence offset +1.33 eV, conduction offset +0.55 eV, dipole +0.06 eV and work of separation 0.47 J/m², with a bare ionisation energy of 7.46 eV for LaAlO₃ and Na–O nearest across (its joined cell's furthest atom, of Na, moved 1.03 Å)"], "bonding": "shortest distance across 2.21 Å (Na–O, the film's atom first); contacts within 1.17 times their covalent radii and 0.7 Å of both atoms' shortest: Na–O 3.7 per nm² at 2.21–2.23 Å, I–La 3.7 per nm² at 3.58–3.67 Å", "structure": {"cell_A": [[0.0, 7.558, 0.0], [-10.699, 0.0, 0.0], [0.0, 0.0, 50.4]], "symbols": "O O La La Al Al O O O O O O La La Al Al O O O O O O La La Al Al O O O O O O La La Al Al O O O O O O La La Al Al O O O O O O La La Al Al O O O O O O La La Al Al O O O O O O La La Al Al O O O O O O La La Al Al O O O O O O La La Al Al O O O O O O La La Al Al O O O O O O La La Al Al O O O O O O La La Al Al O O O O O O La La Al Al O O O O Na I Na I Na I Na I Na I Na I Na I Na I Na I Na I Na I Na I Na I Na I Na I Na I Na I Na I Na I Na I Na I Na I Na I Na I", "substrate_atoms": 140, "positions_from_the_learned_potential_A": [[-3.67, 3.75, 6.81], [-1.68, 7.53, 6.81], [-2.68, 1.84, 7.76], [-2.67, 5.62, 7.76], [-0.21, 7.52, 7.9], [-10.49, 3.74, 7.9], [-5.31, 1.84, 7.78], [-0.03, 5.63, 7.78], [-1.44, 3.7, 8.91], [-3.91, 7.48, 8.91], [-1.19, 0.0, 9.41], [-4.16, 3.78, 9.41], [-0.01, 5.63, 10.51], [-10.69, 1.85, 10.51], [-2.67, 3.74, 10.49], [-2.68, 7.52, 10.49], [-2.6, 5.63, 10.49], [-2.75, 1.85, 10.49], [-4.13, 7.45, 11.71], [-1.22, 3.67, 11.7], [-3.88, 3.82, 11.97], [-1.47, 0.04, 11.97], [-2.67, 1.86, 13.17], [-2.67, 5.64, 13.17], [-0.0, 7.53, 13.17], [-0.0, 3.75, 13.17], [-5.2, 1.86, 13.17], [-0.15, 5.64, 13.17], [-1.41, 3.65, 14.43], [-3.94, 7.43, 14.43], [-1.26, 0.08, 14.58], [-4.09, 3.86, 14.58], [-0.0, 5.65, 15.84], [-0.0, 1.87, 15.84], [-2.67, 3.76, 15.84], [-2.67, 7.54, 15.84], [-2.52, 5.65, 15.84], [-2.83, 1.87, 15.84], [-4.09, 7.43, 17.1], [-1.26, 3.65, 17.1], [-3.94, 3.87, 17.25], [-1.41, 0.09, 17.25], [-2.67, 1.88, 18.51], [-2.67, 5.65, 18.51], [-0.0, 7.54, 18.51], [-0.0, 3.76, 18.51], [-5.2, 1.88, 18.51], [-0.15, 5.65, 18.51], [-1.47, 3.69, 19.69], [-3.89, 7.47, 19.7], [-1.22, 0.06, 19.96], [-4.13, 3.84, 19.96], [-0.02, 5.66, 21.16], [-10.68, 1.88, 21.16], [-2.67, 3.78, 21.16], [-2.68, 7.54, 21.18], [-2.6, 5.66, 21.16], [-2.76, 1.89, 21.18], [-4.18, 7.52, 22.27], [-1.16, 3.73, 22.23], [-3.89, 3.84, 22.72], [-1.48, 0.01, 22.72], [-2.67, 1.92, 23.81], [-2.68, 5.64, 23.95], [-5.15, 0.02, 23.79], [-5.51, 3.79, 23.75], [-5.27, 1.92, 23.84], [-0.11, 5.67, 23.84], [-1.7, 3.72, 24.78], [-3.66, 0.05, 24.9], [-9.02, 3.75, 6.81], [-7.03, 7.53, 6.81], [-8.03, 1.84, 7.76], [-8.02, 5.62, 7.76], [-5.56, 7.52, 7.9], [-5.14, 3.74, 7.9], [-10.66, 1.84, 7.78], [-5.38, 5.63, 7.78], [-6.79, 3.7, 8.91], [-9.26, 7.48, 8.91], [-6.54, 0.0, 9.41], [-9.51, 3.78, 9.41], [-5.36, 5.63, 10.51], [-5.34, 1.85, 10.51], [-8.02, 3.74, 10.49], [-8.03, 7.52, 10.49], [-7.95, 5.63, 10.49], [-8.1, 1.85, 10.49], [-9.48, 7.45, 11.71], [-6.57, 3.67, 11.7], [-9.23, 3.82, 11.97], [-6.82, 0.04, 11.97], [-8.02, 1.86, 13.17], [-8.02, 5.64, 13.17], [-5.35, 7.53, 13.17], [-5.35, 3.75, 13.17], [-10.55, 1.86, 13.17], [-5.5, 5.64, 13.17], [-6.76, 3.65, 14.43], [-9.29, 7.43, 14.43], [-6.61, 0.08, 14.58], [-9.44, 3.86, 14.58], [-5.35, 5.65, 15.84], [-5.35, 1.87, 15.84], [-8.02, 3.76, 15.84], [-8.02, 7.54, 15.84], [-7.87, 5.65, 15.84], [-8.17, 1.87, 15.84], [-9.44, 7.43, 17.1], [-6.61, 3.65, 17.1], [-9.29, 3.87, 17.25], [-6.76, 0.09, 17.25], [-8.02, 1.88, 18.51], [-8.02, 5.65, 18.51], [-5.35, 7.54, 18.51], [-5.35, 3.76, 18.51], [-10.55, 1.88, 18.51], [-5.5, 5.65, 18.51], [-6.82, 3.69, 19.71], [-9.23, 7.47, 19.7], [-6.57, 0.06, 19.99], [-9.48, 3.84, 19.98], [-5.35, 5.67, 21.16], [-5.35, 1.89, 21.16], [-8.02, 3.77, 21.2], [-8.03, 7.55, 21.2], [-7.93, 5.66, 21.21], [-8.11, 1.88, 21.2], [-9.51, 7.48, 22.26], [-6.53, 3.74, 22.28], [-9.21, 3.82, 22.81], [-6.84, 0.06, 22.84], [-8.07, 1.9, 24.03], [-8.0, 5.67, 23.95], [-10.56, 7.53, 23.71], [-0.18, 3.76, 23.79], [-10.69, 1.85, 23.77], [-5.37, 5.69, 23.85], [-6.89, 3.78, 24.9], [-9.22, 7.49, 24.91], [-9.24, 1.85, 43.3], [-0.32, 6.88, 43.59], [-9.23, 5.62, 41.31], [-7.45, 0.59, 41.16], [-9.24, 1.84, 38.9], [-0.32, 6.88, 38.9], [-9.24, 5.62, 36.58], [-7.45, 0.58, 36.58], [-9.24, 1.84, 34.27], [-0.32, 6.88, 34.27], [-9.28, 5.67, 31.96], [-7.49, 0.6, 31.91], [-9.26, 1.97, 29.67], [-0.37, 7.0, 29.52], [-9.6, 6.7, 26.96], [-6.71, 0.28, 26.92], [-2.11, 4.37, 43.3], [-3.89, 1.84, 43.59], [-2.1, 0.58, 41.31], [-0.32, 3.11, 41.16], [-2.1, 4.36, 38.9], [-3.89, 1.84, 38.9], [-2.1, 0.58, 36.58], [-0.32, 3.1, 36.58], [-2.1, 4.36, 34.27], [-3.89, 1.84, 34.27], [-2.09, 0.57, 31.99], [-0.33, 3.12, 31.93], [-2.12, 4.33, 29.71], [-3.88, 1.73, 29.76], [-3.62, 0.25, 27.1], [-9.72, 3.58, 26.66], [-5.67, 6.89, 43.3], [-7.45, 4.36, 43.59], [-5.66, 3.1, 41.31], [-3.89, 5.63, 41.16], [-5.67, 6.88, 38.9], [-7.45, 4.36, 38.9], [-5.67, 3.1, 36.58], [-3.89, 5.62, 36.58], [-5.67, 6.88, 34.27], [-7.45, 4.36, 34.27], [-5.65, 3.07, 32.01], [-3.85, 5.59, 31.98], [-5.66, 6.81, 29.8], [-7.42, 4.38, 29.85], [-6.52, 3.52, 27.09], [-3.74, 4.78, 27.18]], "relaxed_positions_A": [[-3.67, 3.75, 6.81], [-1.68, 7.53, 6.81], [-2.68, 1.84, 7.76], [-2.67, 5.62, 7.76], [-0.21, 7.52, 7.9], [-10.49, 3.74, 7.9], [-5.31, 1.84, 7.78], [-0.03, 5.63, 7.78], [-1.44, 3.7, 8.91], [-3.91, 7.48, 8.91], [-1.19, 0.0, 9.41], [-4.16, 3.78, 9.41], [-0.01, 5.63, 10.51], [-10.69, 1.85, 10.51], [-2.67, 3.74, 10.49], [-2.68, 7.52, 10.49], [-2.6, 5.63, 10.49], [-2.75, 1.85, 10.49], [-4.13, 7.45, 11.71], [-1.22, 3.67, 11.7], [-3.88, 3.82, 11.97], [-1.47, 0.04, 11.97], [-2.67, 1.86, 13.17], [-2.67, 5.64, 13.17], [0.0, 7.53, 13.17], [0.0, 3.75, 13.17], [-5.2, 1.86, 13.17], [-0.15, 5.64, 13.17], [-1.41, 3.65, 14.43], [-3.94, 7.43, 14.43], [-1.26, 0.08, 14.58], [-4.09, 3.86, 14.58], [0.0, 5.65, 15.84], [0.0, 1.87, 15.84], [-2.67, 3.76, 15.84], [-2.67, 7.54, 15.84], [-2.52, 5.65, 15.84], [-2.83, 1.87, 15.84], [-4.09, 7.43, 17.1], [-1.26, 3.65, 17.1], [-3.94, 3.87, 17.25], [-1.41, 0.09, 17.25], [-2.67, 1.88, 18.51], [-2.67, 5.65, 18.51], [0.0, 7.54, 18.51], [0.0, 3.76, 18.51], [-5.2, 1.88, 18.51], [-0.15, 5.65, 18.51], [-1.47, 3.69, 19.69], [-3.89, 7.47, 19.71], [-1.22, 0.07, 19.97], [-4.14, 3.84, 19.97], [-0.02, 5.66, 21.17], [-10.69, 1.89, 21.17], [-2.67, 3.78, 21.17], [-2.69, 7.54, 21.18], [-2.61, 5.66, 21.18], [-2.76, 1.89, 21.19], [-4.18, 7.53, 22.29], [-1.16, 3.73, 22.25], [-3.9, 3.84, 22.74], [-1.48, 0.01, 22.74], [-2.68, 1.91, 23.82], [-2.7, 5.65, 23.97], [-5.16, 0.02, 23.8], [-5.52, 3.79, 23.76], [-5.3, 1.92, 23.86], [-0.1, 5.67, 23.85], [-1.72, 3.73, 24.8], [-3.69, 0.06, 24.92], [-9.02, 3.75, 6.81], [-7.03, 7.53, 6.81], [-8.03, 1.84, 7.76], [-8.02, 5.62, 7.76], [-5.56, 7.52, 7.9], [-5.14, 3.74, 7.9], [-10.66, 1.84, 7.78], [-5.38, 5.63, 7.78], [-6.79, 3.7, 8.91], [-9.26, 7.48, 8.91], [-6.54, 0.0, 9.41], [-9.51, 3.78, 9.41], [-5.36, 5.63, 10.51], [-5.34, 1.85, 10.51], [-8.02, 3.74, 10.49], [-8.03, 7.52, 10.49], [-7.95, 5.63, 10.49], [-8.1, 1.85, 10.49], [-9.48, 7.45, 11.71], [-6.57, 3.67, 11.7], [-9.23, 3.82, 11.97], [-6.82, 0.04, 11.97], [-8.02, 1.86, 13.17], [-8.02, 5.64, 13.17], [-5.35, 7.53, 13.17], [-5.35, 3.75, 13.17], [-10.55, 1.86, 13.17], [-5.5, 5.64, 13.17], [-6.76, 3.65, 14.43], [-9.29, 7.43, 14.43], [-6.61, 0.08, 14.58], [-9.44, 3.86, 14.58], [-5.35, 5.65, 15.84], [-5.35, 1.87, 15.84], [-8.02, 3.76, 15.84], [-8.02, 7.54, 15.84], [-7.87, 5.65, 15.84], [-8.17, 1.87, 15.84], [-9.44, 7.43, 17.1], [-6.61, 3.65, 17.1], [-9.29, 3.87, 17.25], [-6.76, 0.09, 17.25], [-8.02, 1.88, 18.51], [-8.02, 5.65, 18.51], [-5.35, 7.54, 18.51], [-5.35, 3.76, 18.51], [-10.55, 1.88, 18.51], [-5.5, 5.65, 18.51], [-6.82, 3.69, 19.71], [-9.22, 7.47, 19.7], [-6.57, 0.06, 20.0], [-9.48, 3.84, 19.99], [-5.35, 5.67, 21.18], [-5.36, 1.9, 21.17], [-8.02, 3.77, 21.21], [-8.03, 7.55, 21.2], [-7.94, 5.66, 21.22], [-8.11, 1.88, 21.22], [-9.52, 7.49, 22.28], [-6.54, 3.75, 22.29], [-9.23, 3.81, 22.83], [-6.84, 0.05, 22.85], [-8.07, 1.89, 24.05], [-8.02, 5.66, 23.94], [-10.56, 7.54, 23.72], [-0.2, 3.77, 23.81], [-10.7, 1.86, 23.8], [-5.37, 5.69, 23.87], [-6.9, 3.79, 24.92], [-9.21, 7.5, 24.93], [-9.12, 1.8, 43.45], [-0.19, 6.83, 43.74], [-9.11, 5.57, 41.45], [-7.33, 0.54, 41.3], [-9.11, 1.79, 39.05], [-0.2, 6.83, 39.05], [-9.11, 5.57, 36.73], [-7.33, 0.53, 36.73], [-9.11, 1.79, 34.42], [-0.2, 6.83, 34.42], [-9.18, 5.62, 32.07], [-7.35, 0.53, 32.08], [-9.04, 1.84, 29.71], [-0.24, 6.94, 29.65], [-9.67, 6.74, 26.97], [-6.82, 0.42, 27.16], [-1.98, 4.32, 43.45], [-3.76, 1.79, 43.74], [-1.97, 0.53, 41.45], [-0.2, 3.06, 41.3], [-1.98, 4.31, 39.05], [-3.76, 1.79, 39.05], [-1.98, 0.53, 36.73], [-0.2, 3.05, 36.73], [-1.98, 4.31, 34.42], [-3.76, 1.79, 34.42], [-1.97, 0.53, 32.1], [-0.19, 3.06, 32.03], [-1.96, 4.28, 29.73], [-3.74, 1.7, 29.84], [-3.75, 0.35, 27.11], [-9.75, 3.64, 26.72], [-5.55, 6.84, 43.45], [-7.33, 4.31, 43.74], [-5.54, 3.05, 41.45], [-3.76, 5.58, 41.3], [-5.55, 6.83, 39.05], [-7.33, 4.31, 39.05], [-5.55, 3.05, 36.73], [-3.76, 5.57, 36.73], [-5.55, 6.83, 34.42], [-7.33, 4.31, 34.42], [-5.53, 3.03, 32.11], [-3.71, 5.54, 32.11], [-5.52, 6.74, 29.87], [-7.33, 4.34, 29.96], [-6.55, 3.65, 27.11], [-3.74, 4.89, 27.31]], "largest_force_eV_per_A": 0.05}, "notes_on_the_results": {"warnings": ["LaAlO₃'s bare levels, and so the dipole, are those of its partly filled plane, and may be far from a real surface's. So may the line-up, where the crystals hardly bond.", "The joined cell has rearranged, moving an atom of Na in NaI by 1.8 Å, and another search could end elsewhere."]}, "run_times": ["structure search with the learned potential PET-MAD and D3 (188 atoms): 728 s on 16 vCPUs (AMD EPYC).", "r²SCAN+rVV10 potentials and edges of a bulk crystal in our DFT code, 2 runs (2 to 10 atoms): 7 to 9 s each on 16 vCPUs (Intel Xeon).", "HSE06 band edges of a bulk crystal in our DFT code, 2 runs (2 to 10 atoms): 5 to 6 s each on 16 vCPUs (AMD EPYC).", "r²SCAN+rVV10 relaxation of a slab in our DFT code, 7 runs (48 to 188 atoms): 39 to 506 s each on 16 vCPUs (AMD EPYC, Intel Xeon).", "r²SCAN+rVV10 single point of a slab in our DFT code, 7 runs (48 to 188 atoms): 29 to 226 s each on 16 vCPUs (AMD EPYC, Intel Xeon)."]}